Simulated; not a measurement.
{"material": "Fd-3m Si(111) on P6₃/mmc MoSe₂(0001)", "family": "junctions of semiconductors and insulators", "design": {"substrate": "MoSe2", "film": "Si", "fit": 1}, "method": "One abrupt interface between two stoichiometric slabs in vacuum, at 0 K, with the film strained to the substrate. Indices are on the axes of each space group's standard setting. Each crystal was relaxed beforehand in r²SCAN+rVV10 in VASP. The learned potential PET-MAD ranked its faces and endings, and with D3 chose the arrangement, and but for magnetic metals and some other magnets set the film's thinning and inner displacements and each slab's far face, which DFT holds as they are. r²SCAN+rVV10 in our DFT code (PAW, 480 eV, dipole correction) relaxed up to 6 Å on each side of the interface, and the same atoms of each slab alone, for up to three pairs of endings. The values are those of the pair with the highest work of separation less the cost of its two cuts, which is the potential's. A bare slab of diamond, Si, Ge or SiC is then run again, as a single point, from parallel and opposed spins on its atoms that lack a fourth neighbour. If that lowers it by over 0.02 J/m², the joined cell is run from the same start. A cell that spin lowers by over 0.005 J/m², and leaves with a force of over 0.3 eV/Å, is relaxed again with it, and each cell's lowest state counts. That is done for the first pair of endings, and for any other that trails it by less than the first's bare slabs gain plus 0.15 J/m², and their ranking then counts each joined cell's gain too. Band edges are those of the unstrained bulk crystals in HSE06, plus any spin–orbit shift, lined up by the atoms' potentials in each slab's middle, and followed to the interface along any field there. The spin–orbit shifts of MoSe₂ are from r²SCAN in VASP.", "check_against_measurements": {"summary": "The valence offsets were compared with published measurements on 103 pairs, whatever face was measured, and the conduction offsets on 40, many of them derived from measured gaps. They were 0.91 and 0.93 eV off (root mean square). Half of the valence offsets were within 0.38 eV, but 19 missed by over 1 eV, and the worst by 3.9 eV. Sorted afterwards, those with a face that is said to be made neutral by a partly filled plane, or with a warning of a field, did no better than predicting no change, and those with a gap of over 6 eV were about 1.2 eV off. The work and the dipole are unchecked. About a fifth of the library was added after this comparison: most of its magnets, ordered alloys and semimetals, every crystal of over 24 atoms, and those with Pr, Nd or a noble gas.", "properties": {"valence offset": {"bar": "missed, with a mean error in a change of 0.92 eV, against a bar of 0.35 and 1.76 for predicting no change", "least_change_taken_as_resolved": "0.95 eV"}, "conduction offset": {"bar": "missed, with a mean error in a change of 0.70 eV, against a bar of 0.35 and 1.42 for predicting no change", "least_change_taken_as_resolved": "0.95 eV"}}}, "known_limit": "Our DFT code often warns that a k-mesh, which is shifted off Γ, lacks the crystal's symmetry. For 107 bulk crystals with that warning, the HSE06 gaps were within 0.1 eV of VASP's. Its effect on the slabs is untested.", "warnings": ["Nothing tests how far the two crystals would react in time, or whether this interface could be grown. Other faces, endings or oxygen contents can give very different values."], "caution": "Some of these results are doubtful; see the notes after them.", "substrate": {"formula": "MoSe2", "space_group": "P6_3/mmc", "lattice_lengths_A": [3.31, 3.31, 13.126], "face": "(0001)", "cells_in_the_ending": 1, "outer_planes_before_relaxing": "Se, Mo at 1.7 Å", "on_the_relaxed_bare_face": "each element's outermost atom lies at a depth of 0.0 Å for Se and 1.7 Å for Mo", "hse06_gap_eV": 1.39, "r2scan_rvv10_gap_without_spin_orbit_coupling_eV": 1.0, "spin_orbit_coupling_included": true, "bare_ionisation_energy_eV": 5.4, "bare_electron_affinity_eV": 4.01}, "film": {"formula": "Si", "space_group": "Fd-3m", "lattice_lengths_A": [5.431, 5.431, 5.431], "face": "(111)", "cells_in_the_ending": 1, "outer_planes_before_relaxing": "Si, Si at 0.8 Å", "note": "The lattice lengths are the unstrained crystal's, and the bare levels the strained film's.", "hse06_gap_eV": 1.12, "r2scan_rvv10_gap_without_spin_orbit_coupling_eV": 0.72, "spin_orbit_coupling_included": false, "bare_ionisation_energy_eV": 5.14, "bare_electron_affinity_eV": 4.02}, "fit": "3 cells of Si(111) on 4 of MoSe₂(0001), with [11-2] along [11-20], in 38.0 Å² and 99 atoms; the film is strained by −0.5% and −0.5% in the plane and +0.3% along its normal", "values": {"valence_offset_eV": null, "conduction_offset_eV": null, "work_of_separation_J_per_m2": null, "shortest_distance_across_A": null, "interface_dipole_eV": null, "alignment": null}, "standard_errors": {}, "definitions": {"valence_offset_eV": "The film's valence edge less the substrate's.", "conduction_offset_eV": "The film's conduction edge less the substrate's.", "work_of_separation_J_per_m2": "The energy to part the interface into two relaxed slabs, with the film still strained.", "shortest_distance_across_A": "The shortest distance between an atom of the substrate and one of the film.", "interface_dipole_eV": "How far joining raises the film's levels against the substrate's, from where a common vacuum level puts them."}, "search": ["MoSe₂ ends, before relaxing and in one cell of its face, in Se, Mo at 1.7 Å", "Si ends, before relaxing and in one cell of its face, in Si, Si at 0.8 Å", "the far face of Si, away from the interface, is capped with hydrogen, which the count of atoms includes"], "other_endings": [], "bonding": null, "structure": {"cell_A": [[6.62, 0.0, 0.0], [-3.31, 5.733, 0.0], [0.0, 0.0, 64.0]], "symbols": "Se Mo Se Se Mo Se Se Mo Se Se Mo Se Se Mo Se Se Mo Se Se Mo Se Se Mo Se Se Mo Se Se Mo Se Se Mo Se Se Mo Se Se Mo Se Se Mo Se Se Mo Se Se Mo Se Si Si Si Si Si Si Si Si Si Si Si Si Si Si Si Si H Si Si Si Si Si Si Si Si Si Si Si Si Si Si Si Si H Si Si Si Si Si Si Si Si Si Si Si Si Si Si Si Si H", "substrate_atoms": 48, "positions_from_the_learned_potential_A": [[1.66, 0.96, 7.09], [0.0, 1.91, 8.74], [1.66, 0.95, 10.39], [0.0, 1.91, 13.68], [1.66, 0.96, 15.34], [0.0, 1.91, 17.0], [1.66, 0.96, 20.24], [0.0, 1.91, 21.9], [1.66, 0.96, 23.56], [0.01, 1.92, 26.77], [1.65, 0.95, 28.44], [-0.02, 1.91, 30.06], [0.0, 3.82, 7.09], [-1.65, 4.78, 8.74], [0.0, 3.82, 10.39], [-1.66, 4.78, 13.68], [0.0, 3.82, 15.34], [-1.66, 4.78, 17.0], [0.0, 3.82, 20.24], [-1.66, 4.78, 21.9], [0.0, 3.82, 23.56], [-1.66, 4.78, 26.78], [-0.0, 3.83, 28.44], [-1.66, 4.78, 30.12], [4.97, 0.96, 7.09], [3.31, 1.91, 8.74], [4.97, 0.95, 10.39], [3.31, 1.91, 13.68], [4.96, 0.96, 15.34], [3.31, 1.91, 17.0], [4.96, 0.96, 20.24], [3.31, 1.91, 21.9], [4.96, 0.96, 23.56], [3.29, 1.92, 26.77], [4.96, 0.96, 28.38], [3.32, 1.89, 30.06], [3.31, 3.82, 7.09], [1.66, 4.78, 8.74], [3.31, 3.82, 10.39], [1.66, 4.78, 13.68], [3.31, 3.82, 15.34], [1.66, 4.78, 17.0], [3.31, 3.82, 20.24], [1.66, 4.78, 21.9], [3.31, 3.82, 23.56], [1.66, 4.76, 26.77], [3.31, 3.82, 28.44], [1.66, 4.8, 30.07], [-0.58, 2.88, 55.42], [3.83, 2.88, 54.65], [3.83, 2.88, 52.3], [4.93, 0.97, 51.52], [4.93, 0.96, 49.17], [-0.59, 2.87, 48.38], [-0.59, 2.87, 46.03], [3.82, 2.87, 45.24], [3.82, 2.87, 42.88], [4.93, 0.96, 42.09], [4.93, 0.96, 39.74], [-0.59, 2.87, 38.95], [-0.59, 2.86, 36.6], [3.82, 2.89, 35.81], [3.79, 2.87, 33.44], [4.92, 0.96, 32.75], [-0.58, 2.88, 56.91], [2.73, 4.79, 55.42], [0.52, 4.79, 54.65], [0.52, 4.79, 52.3], [1.62, 2.88, 51.52], [1.62, 2.87, 49.17], [2.72, 4.78, 48.38], [2.72, 4.78, 46.03], [0.51, 4.78, 45.24], [0.51, 4.78, 42.88], [1.62, 2.87, 42.09], [1.62, 2.87, 39.74], [2.72, 4.78, 38.95], [2.71, 4.79, 36.6], [0.49, 4.78, 35.81], [0.52, 4.76, 33.45], [1.61, 2.87, 32.6], [2.73, 4.79, 56.91], [2.73, 0.97, 55.42], [0.52, 0.97, 54.65], [0.52, 0.97, 52.3], [-1.69, 4.79, 51.52], [-1.69, 4.78, 49.17], [2.72, 0.96, 48.38], [2.72, 0.96, 46.03], [0.51, 0.96, 45.24], [0.51, 0.96, 42.88], [-1.69, 4.78, 42.09], [-1.69, 4.78, 39.74], [2.72, 0.96, 38.95], [2.72, 0.97, 36.6], [0.52, 0.95, 35.81], [0.53, 0.98, 33.45], [-1.69, 4.78, 32.68], [2.73, 0.97, 56.91]], "relaxed_positions_A": [[1.66, 0.96, 7.09], [0.0, 1.91, 8.74], [1.66, 0.95, 10.39], [0.0, 1.91, 13.68], [1.66, 0.96, 15.34], [0.0, 1.91, 17.0], [1.66, 0.96, 20.24], [0.0, 1.91, 21.9], [1.66, 0.96, 23.56], [0.01, 1.93, 26.78], [1.65, 0.97, 28.46], [-0.03, 1.91, 30.11], [0.0, 3.82, 7.09], [-1.65, 4.78, 8.74], [0.0, 3.82, 10.39], [-1.66, 4.78, 13.68], [0.0, 3.82, 15.34], [-1.66, 4.78, 17.0], [0.0, 3.82, 20.24], [-1.66, 4.78, 21.9], [0.0, 3.82, 23.56], [-1.66, 4.78, 26.82], [0.0, 3.82, 28.47], [-1.66, 4.78, 30.15], [4.97, 0.96, 7.09], [3.31, 1.91, 8.74], [4.97, 0.95, 10.39], [3.31, 1.91, 13.68], [4.96, 0.96, 15.34], [3.31, 1.91, 17.0], [4.96, 0.96, 20.24], [3.31, 1.91, 21.9], [4.96, 0.96, 23.56], [3.28, 1.92, 26.78], [4.96, 0.96, 28.39], [3.32, 1.89, 30.1], [3.31, 3.82, 7.09], [1.66, 4.78, 8.74], [3.31, 3.82, 10.39], [1.66, 4.78, 13.68], [3.31, 3.82, 15.34], [1.66, 4.78, 17.0], [3.31, 3.82, 20.24], [1.66, 4.78, 21.9], [3.31, 3.82, 23.56], [1.65, 4.76, 26.78], [3.29, 3.82, 28.46], [1.66, 4.8, 30.11], [-0.58, 2.88, 55.39], [3.84, 2.88, 54.63], [3.83, 2.87, 52.28], [4.94, 0.96, 51.5], [4.93, 0.96, 49.15], [-0.58, 2.87, 48.36], [-0.58, 2.87, 46.01], [3.83, 2.87, 45.21], [3.83, 2.87, 42.86], [4.93, 0.96, 42.07], [4.93, 0.96, 39.72], [-0.58, 2.87, 38.93], [-0.58, 2.86, 36.57], [3.83, 2.88, 35.78], [3.8, 2.84, 33.42], [4.93, 0.96, 32.67], [-0.57, 2.88, 56.89], [2.73, 4.79, 55.39], [0.53, 4.79, 54.63], [0.52, 4.79, 52.28], [1.63, 2.87, 51.5], [1.62, 2.87, 49.15], [2.73, 4.78, 48.36], [2.73, 4.78, 46.01], [0.52, 4.78, 45.21], [0.52, 4.78, 42.86], [1.62, 2.87, 42.07], [1.62, 2.87, 39.72], [2.73, 4.78, 38.93], [2.72, 4.78, 36.57], [0.51, 4.78, 35.78], [0.56, 4.77, 33.42], [1.62, 2.87, 32.58], [2.74, 4.79, 56.89], [2.73, 0.97, 55.39], [0.53, 0.97, 54.63], [0.52, 0.96, 52.28], [-1.68, 4.79, 51.5], [-1.69, 4.78, 49.15], [2.73, 0.96, 48.36], [2.73, 0.96, 46.01], [0.52, 0.96, 45.21], [0.52, 0.96, 42.86], [-1.69, 4.78, 42.07], [-1.69, 4.78, 39.72], [2.73, 0.96, 38.93], [2.73, 0.97, 36.57], [0.53, 0.95, 35.78], [0.51, 0.99, 33.42], [-1.68, 4.78, 32.74], [2.74, 0.97, 56.89]], "largest_force_eV_per_A": 0.025}, "spins_of_the_dangling_bonds": ["from a start with opposed spins, and in our DFT code's spheres, the 3 atoms with dangling bonds on Si's joining face keep 0.22 to 0.23 µB, of both signs, when it's bare, and next to none in the joined cell", "spin on the dangling bonds of its joining face lowers Si's bare slab by 0.21 J/m², once it's relaxed again", "starting the dangling bonds with spin lowers the joined cell by next to nothing"], "notes_on_the_results": {"warnings": ["Alone, the slab of Si isn't fully reconstructed, and only its spins keep states out of the depths of its gap. Its bare levels, the dipole and the work may therefore be far from a real surface's, and so may the line-up where the crystals hardly bond.", "The joined cell has next to no gap in r²SCAN, so the offsets depend on how the states there are filled.", "The dangling bonds' spins were started only in the collinear ways that the method names, on structures that were found without them. r²SCAN often favours magnetism too much, and the real face may have none."], "why_null": "Values of valence_offset_eV, conduction_offset_eV, work_of_separation_J_per_m2, shortest_distance_across_A, interface_dipole_eV, alignment and bonding that aren't known to be sound are left out."}, "run_times": ["structure search with the learned potential PET-MAD and D3 (99 atoms): 110 s on 16 vCPUs (AMD EPYC).", "r²SCAN+rVV10 potentials and edges of a bulk crystal in our DFT code, 2 runs (2 to 6 atoms): 5 s each on 16 vCPUs (AMD EPYC, Intel Xeon).", "HSE06 band edges of a bulk crystal in our DFT code, 2 runs (2 to 6 atoms): 6 to 9 s each on 16 vCPUs (AMD EPYC, Intel Xeon).", "r²SCAN+rVV10 relaxation of a slab in our DFT code, 3 runs (48 to 99 atoms): 41 to 392 s each on 16 vCPUs (AMD EPYC).", "r²SCAN+rVV10 single point of a slab in our DFT code, 3 runs (48 to 99 atoms): 24 to 200 s each on 16 vCPUs (AMD EPYC).", "r²SCAN+rVV10 single point of a slab, from further starts of its spins, in our DFT code, 4 runs (51 to 99 atoms): 35 to 186 s each on 16 vCPUs (AMD EPYC, Intel Xeon).", "r²SCAN+rVV10 relaxation of a slab, from further starts of its spins, in our DFT code (51 atoms): 106 s on 16 vCPUs (AMD EPYC).", "HSE06 band edges of MoSe₂, at listed points and over the zone, in our DFT code (6 atoms): 13 s on 16 vCPUs (AMD EPYC).", "HSE06 band edges of Si, at listed points and over the zone, in our DFT code (2 atoms): 7 s on 16 vCPUs (AMD EPYC)."]}